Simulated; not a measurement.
{"material": "Fm-3m Cu(111) on P6₃/mmc WSe₂(0001)", "family": "metals on semiconductors and insulators", "design": {"substrate": "WSe2", "film": "Cu", "fit": 1}, "method": "One abrupt interface between two stoichiometric slabs in vacuum, at 0 K, with the film strained to the substrate. Each crystal was relaxed beforehand in r²SCAN+rVV10 in VASP. The learned potential PET-MAD ranked its faces and endings, and with D3 chose the arrangement, and but for a ferromagnet set the film's thinning and inner displacements and each slab's far face, which DFT holds as they are. r²SCAN+rVV10 in our DFT code (PAW, 480 eV, dipole correction) relaxed up to 6 Å on each side of the interface, and the same atoms of each slab alone, for up to three pairs of endings. The values are those of the pair with the highest work of separation less what its two cuts cost in the potential. Band edges are those of the unstrained bulk crystals in HSE06, plus any spin–orbit shift from r²SCAN in VASP, lined up by the atoms' potentials in each slab's middle, and followed to the interface along any field there.", "check_against_measurements": {"summary": "The barriers were compared with published measurements on 249 pairs, whatever face was measured and with a pair's two barriers related by its measured gap, and were 0.45 eV off for electrons and 0.53 for holes (root mean square), with the largest misses on wide gaps. Their differences between two substrates under one metal beat predicting none, though for electrons only narrowly without the gaps of over 5 eV, but those between two metals on one substrate didn't: they were 0.44 eV off against 0.38, though 70% of those measured at 0.2 eV or more had the right sign. The works were compared with those of 62 pairs, mostly from liquid drops on ceramics or glass and then raised by 28% (the median by which the solid metals' calculated surface energies exceed their liquids' measured surface tensions), and were 0.76 J/m² too high on average, most of all on nitrides, SiC and diamond, and their differences were worse than predicting none (1.04 against 0.54 J/m²). The dipole is unchecked. Where two metals' barriers were calculated to differ by 0.65 eV or more, the measured difference was typically a third of that, so a ranking of metals is the calculation's, and may not hold in real contacts. The 25 electron barriers that were calculated at 0.6 eV or less, with 1.5 eV or more for holes, were 0.5 eV too low on average. About a fifth of the library was added after this comparison: most of its magnets, ordered alloys and semimetals, every crystal of over 24 atoms, and those with Pr, Nd or a noble gas. Eleven electron barriers with those metals, seven of them Cr's, were then 0.77 eV off, or 0.43 without Cr on BN, which was 2.2 eV too low. Three more were stopped unfinished.", "properties": {"electron barrier": {"bar": "missed, with an error in a change of substrate of 0.63 eV, against a bar of 0.40 and 1.31 for predicting no change", "least_change_taken_as_resolved": "0.65 eV"}, "hole barrier": {"bar": "missed, with an error in a change of substrate of 0.80 eV, against a bar of 0.40 and 1.71 for predicting no change", "least_change_taken_as_resolved": "0.8 eV"}}, "failed": {"a barrier's change between two metals on one substrate": "an error of 0.44 eV, against a bar of 0.40 and 0.38 for predicting no change", "work of separation": "an error in a change of 1.04 J/m², against a bar of 0.45 and 0.54 for predicting no change"}}, "warnings": ["Nothing tests whether the two crystals would react, or whether this interface could be grown. Other faces, endings or oxygen contents can give very different values."], "caution": "Some of these results are doubtful; see the notes after them.", "substrate": {"formula": "WSe2", "space_group": "P6_3/mmc", "lattice_lengths_A": [3.299, 3.299, 13.083], "face": "(0001)", "cells_in_the_ending": 1, "outer_planes_before_relaxing": "Se, W at 1.7 Å", "hse06_gap_eV": 1.42, "spin_orbit_coupling_included": true, "bare_ionisation_energy_eV": 5.12, "bare_electron_affinity_eV": 3.7}, "film": {"formula": "Cu", "space_group": "Fm-3m", "lattice_lengths_A": [3.569, 3.569, 3.569], "face": "(111)", "cells_in_the_ending": 1, "outer_planes_before_relaxing": "Cu, Cu at 2.1 Å", "bare_work_function_eV": 4.96}, "fit": "7 cells of Cu(111) on 4 of WSe₂(0001), with [3-1-2] along [11-20], in 37.7 Å² and 90 atoms; the film is strained by −1.2% and −1.2% in the plane and +0.8% along its normal", "values": {"electron_barrier_eV": 0.5, "hole_barrier_eV": 0.92, "work_of_separation_J_per_m2": 0.8, "shortest_distance_across_A": 2.58, "interface_dipole_eV": 0.76}, "standard_errors": {}, "definitions": {"electron_barrier_eV": "The substrate's conduction edge less the Fermi level.", "hole_barrier_eV": "The Fermi level less the substrate's valence edge.", "work_of_separation_J_per_m2": "The energy to part the interface into two relaxed slabs, with the film still strained.", "shortest_distance_across_A": "The shortest distance between an atom of the substrate and one of the film.", "interface_dipole_eV": "How far joining raises the film's levels against the substrate's, from where a common vacuum level puts them."}, "search": ["the learned potential PET-MAD, with D3's dispersion, relaxed 32 placings, and has a work of separation of 1.20 J/m² for this one", "WSe₂ ends, before relaxing and in one cell of its face, in Se, W at 1.7 Å"], "other_endings": [], "bonding": "shortest distance across 2.58 Å (Cu–Se, the film's atom first); contacts within 1.17 times their covalent radii and 0.7 Å of both atoms' shortest: Cu–Se 10.6 per nm² at 2.58–2.88 Å", "structure": {"cell_A": [[6.599, 0.0, 0.0], [-3.299, 5.715, 0.0], [0.0, 0.0, 50.4]], "symbols": "Se W Se Se W Se Se W Se Se W Se Se W Se Se W Se Se W Se Se W Se Se W Se Se W Se Se W Se Se W Se Se W Se Se W Se Se W Se Se W Se Cu Cu Cu Cu Cu Cu Cu Cu Cu Cu Cu Cu Cu Cu Cu Cu Cu Cu Cu Cu Cu Cu Cu Cu Cu Cu Cu Cu Cu Cu Cu Cu Cu Cu Cu Cu Cu Cu Cu Cu Cu Cu", "substrate_atoms": 48, "positions_from_the_learned_potential_A": [[1.66, 0.95, 7.28], [0.0, 1.9, 8.94], [1.65, 0.95, 10.6], [-0.0, 1.9, 13.92], [1.65, 0.95, 15.58], [-0.0, 1.9, 17.25], [1.65, 0.95, 20.46], [-0.0, 1.9, 22.13], [1.65, 0.95, 23.79], [-0.01, 1.92, 27.09], [1.64, 0.97, 28.76], [-0.0, 1.93, 30.41], [0.01, 3.8, 7.28], [-1.65, 4.76, 8.94], [0.0, 3.8, 10.6], [-1.65, 4.76, 13.92], [-0.0, 3.81, 15.58], [-1.65, 4.76, 17.25], [-0.0, 3.81, 20.46], [-1.65, 4.76, 22.13], [-0.0, 3.81, 23.79], [-1.67, 4.78, 27.09], [-0.02, 3.83, 28.75], [-1.67, 4.77, 30.4], [4.96, 0.95, 7.28], [3.3, 1.9, 8.94], [4.95, 0.95, 10.6], [3.3, 1.9, 13.92], [4.95, 0.95, 15.58], [3.3, 1.9, 17.25], [4.95, 0.95, 20.46], [3.3, 1.9, 22.13], [4.95, 0.95, 23.79], [3.28, 1.92, 27.09], [4.93, 0.98, 28.76], [3.28, 1.92, 30.43], [3.31, 3.8, 7.28], [1.65, 4.76, 8.94], [3.3, 3.8, 10.6], [1.65, 4.76, 13.92], [3.3, 3.81, 15.58], [1.65, 4.76, 17.25], [3.3, 3.81, 20.46], [1.65, 4.76, 22.13], [3.3, 3.81, 23.79], [1.63, 4.79, 27.09], [3.28, 3.82, 28.76], [1.62, 4.79, 30.4], [3.81, 0.66, 43.12], [5.22, 0.39, 41.08], [4.75, 1.76, 39.03], [3.81, 0.66, 36.98], [5.22, 0.39, 34.93], [4.74, 1.76, 32.93], [-1.84, 5.56, 43.12], [-0.43, 5.29, 41.08], [2.39, 0.94, 39.03], [-1.84, 5.57, 36.97], [-0.42, 5.28, 34.91], [2.41, 0.95, 32.93], [0.04, 3.93, 43.12], [1.45, 3.66, 41.08], [0.98, 5.02, 39.03], [0.04, 3.93, 36.97], [1.44, 3.65, 34.92], [1.0, 5.0, 32.86], [2.4, 4.74, 43.12], [3.81, 4.47, 41.08], [0.04, 0.12, 39.03], [2.39, 4.75, 36.97], [3.81, 4.47, 34.94], [0.04, 0.12, 32.94], [4.28, 3.11, 43.12], [-0.9, 2.84, 41.08], [-1.38, 4.21, 39.03], [4.28, 3.12, 36.98], [-0.91, 2.85, 34.92], [-1.38, 4.22, 32.87], [-0.43, 1.48, 43.12], [0.98, 1.21, 41.08], [0.51, 2.57, 39.03], [-0.43, 1.49, 36.97], [0.98, 1.21, 34.94], [0.49, 2.55, 32.88], [1.93, 2.3, 43.12], [3.34, 2.02, 41.08], [2.86, 3.39, 39.03], [1.92, 2.31, 36.98], [3.34, 2.02, 34.96], [2.87, 3.37, 32.94]], "relaxed_positions_A": [[1.66, 0.95, 7.28], [0.0, 1.9, 8.94], [1.65, 0.95, 10.6], [0.0, 1.9, 13.92], [1.65, 0.95, 15.58], [0.0, 1.9, 17.25], [1.65, 0.95, 20.46], [0.0, 1.9, 22.13], [1.65, 0.95, 23.79], [-0.0, 1.92, 27.02], [1.64, 0.96, 28.69], [0.01, 1.93, 30.36], [0.01, 3.8, 7.28], [-1.65, 4.76, 8.94], [0.0, 3.8, 10.6], [-1.65, 4.76, 13.92], [0.0, 3.81, 15.58], [-1.65, 4.76, 17.25], [0.0, 3.81, 20.46], [-1.65, 4.76, 22.13], [0.0, 3.81, 23.79], [-1.67, 4.77, 27.02], [-0.01, 3.82, 28.68], [-1.66, 4.76, 30.36], [4.96, 0.95, 7.28], [3.3, 1.9, 8.94], [4.95, 0.95, 10.6], [3.3, 1.9, 13.92], [4.95, 0.95, 15.58], [3.3, 1.9, 17.25], [4.95, 0.95, 20.46], [3.3, 1.9, 22.13], [4.95, 0.95, 23.79], [3.29, 1.92, 27.02], [4.94, 0.98, 28.69], [3.29, 1.92, 30.37], [3.31, 3.8, 7.28], [1.65, 4.76, 8.94], [3.3, 3.8, 10.6], [1.65, 4.76, 13.92], [3.3, 3.81, 15.58], [1.65, 4.76, 17.25], [3.3, 3.81, 20.46], [1.65, 4.76, 22.13], [3.3, 3.81, 23.79], [1.64, 4.78, 27.02], [3.28, 3.82, 28.69], [1.62, 4.79, 30.36], [3.8, 0.67, 43.2], [5.21, 0.39, 41.15], [4.74, 1.76, 39.1], [3.8, 0.65, 37.03], [5.22, 0.39, 34.97], [4.75, 1.77, 32.95], [-1.86, 5.57, 43.2], [-0.44, 5.29, 41.15], [2.38, 0.95, 39.1], [-1.86, 5.56, 37.03], [-0.42, 5.28, 34.95], [2.42, 0.95, 32.94], [0.03, 3.93, 43.2], [1.44, 3.66, 41.15], [0.97, 5.03, 39.1], [0.03, 3.93, 37.03], [1.45, 3.65, 34.96], [1.01, 5.01, 32.87], [2.39, 4.75, 43.2], [3.8, 4.48, 41.15], [0.02, 0.13, 39.1], [2.38, 4.74, 37.03], [3.82, 4.47, 34.98], [0.05, 0.12, 32.97], [4.27, 3.12, 43.2], [-0.91, 2.84, 41.15], [-1.39, 4.21, 39.1], [4.27, 3.11, 37.04], [-0.9, 2.85, 34.95], [-1.38, 4.23, 32.87], [-0.44, 1.48, 43.2], [0.97, 1.21, 41.15], [0.5, 2.58, 39.1], [-0.44, 1.48, 37.02], [0.99, 1.21, 34.97], [0.5, 2.55, 32.88], [1.91, 2.3, 43.2], [3.33, 2.03, 41.15], [2.85, 3.4, 39.1], [1.91, 2.3, 37.04], [3.34, 2.02, 35.01], [2.87, 3.38, 32.96]], "largest_force_eV_per_A": 0.013}, "notes_on_the_results": {"known_limit": "Against measurements of liquid metals on crystals with a gap, this method's works of separation did worse than predicting no change. They are those of ideal, clean faces, and can be many times the measured ones, above all on diamond, SiC and nitrides. "}, "run_times": ["structure search with the learned potential PET-MAD and D3 (90 atoms): 100 s on 16 vCPUs (AMD EPYC).", "r²SCAN+rVV10 potentials and edges of a bulk crystal in our DFT code (6 atoms): 6 s on 16 vCPUs (AMD EPYC).", "HSE06 band edges of a bulk crystal in our DFT code (6 atoms): 15 s on 16 vCPUs (AMD EPYC).", "r²SCAN+rVV10 relaxation of a slab in our DFT code, 3 runs (42 to 90 atoms): 58 to 459 s each on 16 vCPUs (AMD EPYC).", "r²SCAN+rVV10 single point of a slab in our DFT code, 3 runs (42 to 90 atoms): 60 to 372 s each on 16 vCPUs (AMD EPYC)."]}